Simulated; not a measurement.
{"formula": "RaThP2", "space_group": "R-3m", "property": "orbital make-up of the electronic states", "method": {"name": "r²SCAN+rVV10, with Löwdin's projections of the states", "program": "our DFT code", "known_error": "In our tests on 61 crystals, our DFT code and VASP agreed within 0.05 eV on a centre and 1 point on a share nine times in ten, but another choice of orbitals often changes a share by 10 to 60% of itself, and typically moves a centre by 0.1 eV, or by 0.3 for an early metal's d and 0.7 for a metal's p."}, "notes": ["Our DFT code projects the states on free atoms' orbitals, made orthogonal by Löwdin's method, and our own script averages over energy, so counts and shares are approximate.", "A shell's centre is the mean energy of the middle 80% of its filled states, over all its element's atoms, and its marks are the means around their 10% and 90% points. Its count includes its share of the bonds, so a formally empty shell has one too.", "Energies are from the valence-band top, and states are counted down to −12 eV, or −17 for Th 6d and P 3p. A shell may have gaps between its marks, so its centre is a mean and needn't be a level. Weight in a distant band can pull a mark far out, and the centre too.", "The shares of the highest filled and the lowest empty state are means over any states that are degenerate with them. Those within 0.3 eV can differ, since a flatter band nearby can outweigh that state.", "In reality the 5f states of Th are much changed by spin–orbit coupling and by correlation, which are left out, so their figures are only a rough guide.", "The rest of the states lies in shells that aren't named, such as most elements' outer s, or in no orbital, as between the atoms. Most metals' empty p shells aren't projected on, so their neighbours' counts and shares take in part of that weight.", "The empty d shell of Ra is projected on for the shares, and not for the counts.", "The d shells of Ra and Th are wide enough to take in part of the neighbours' states, so their weight in the filled states can be too high.", "The f shell of Th is empty in the free atom, so its count is mixed in from other states, and its weight in the filled states depends much on the projection.", "r²SCAN puts the empty f levels of Th too low, so their share of the lowest empty states can be too high.", "These states are calculated without spin–orbit coupling, which would split Th 5f and Th 6d.", "The remaining notes are on the crystal's structure and ground state.", "Nearly all the compounds of Ra from which the hull is built are copies of like elements' compounds, so a missing competing phase is likelier than usual."], "caution": "The crystal's structure or ground state is in some doubt; see the notes after the results.", "values": {"filled_shells": {"Th 6d": {"electrons_per_atom": 2.4, "centre_eV": null, "lower_mark_eV": null, "upper_mark_eV": -0.7}, "Th 5f": {"electrons_per_atom": 0.5, "centre_eV": -0.74, "lower_mark_eV": -4.1, "upper_mark_eV": -0.2}, "P 3p": {"electrons_per_atom": 4.2, "centre_eV": -1.17, "lower_mark_eV": -2.4, "upper_mark_eV": -0.3}}, "shares_within_0.3_eV_of_the_valence_band_top_percent": {"P 3p": 71, "Th 5f": 12, "Ra 6d": 9, "Th 6d": 4, "the rest": 5}, "shares_within_0.3_eV_of_the_conduction_band_bottom_percent": {"Ra 6d": 46, "Th 6d": 39, "P 3p": 8, "Th 5f": 3, "the rest": 4}, "shares_of_the_highest_filled_state_percent": {"P 3p": 75, "Th 5f": 22, "the rest": 3}, "shares_of_the_lowest_empty_state_percent": {"Ra 6d": 52, "Th 6d": 43, "P 3p": 3, "the rest": 3}}, "structure": {"cell": {"a": 4.353, "c": 22.623}, "sites": [["Ra", "3a", 0, 0, 0], ["Th", "3b", 0, 0, 0.5], ["P", "6c", 0, 0, 0.2345]], "relaxed_in": "r²SCAN+rVV10", "starting_structure": "a guess, made by putting other elements into another crystal's structure, with its cell estimated from like compounds, by learned potentials and a fit to DFT's volumes"}, "ground_state": {"method": "r²SCAN+rVV10", "program": "our DFT code", "energy_above_hull_meV_per_atom": 0, "magnetic_order": "none"}, "notes_on_the_results": {"notes": ["Part of Th 6d lies far down, among the s bands, which pull its lower mark down to −8.5 eV, and can pull its centre too, which comes out at −2.36 eV, so neither is given as a value.", "The remaining notes are on the crystal's structure and ground state.", "At its size, the gap in r²SCAN+rVV10 is typically 20 to 40% too narrow, by our tests, and can be under half the real one."]}, "run_times": {"this_property": ["Our DFT code, r²SCAN+rVV10 single point with density of states, 2 runs (4 atoms, 8×8×8 k-mesh, 15×15×15 k-mesh for the density of states): 13 to 18 s each on 16 vCPUs (Intel Xeon).", "Of these, the runs added for the analysis of the shells (methods run: r²SCAN+rVV10) used 3.5 vCPU-minutes.", "Of these, the runs added for the analysis of the band edges (methods run: r²SCAN+rVV10) used 4.8 vCPU-minutes.", "A calculation may also rest on runs that weren't added for it."]}}